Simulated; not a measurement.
{"formula": "Y3Co4Al12", "space_group": "P6_3/mmc", "property": "Bader charges", "method": {"name": "r²SCAN, with Bader's analysis of the density", "program": "our DFT code", "known_error": "In our tests on over 100 crystals, our DFT code's and VASP's mean charges of an element differed by 0.01 e in the median, and by about 0.3 e at most, in perchlorates, where our DFT code's match a calculation with all the electrons."}, "notes": ["Sites are numbered by element in the order of the structure's list, and are given only where an element's atoms differ by 0.05 e or more.", "A Bader charge is not an oxidation state: in a salt it's usually smaller, and in an alloy it also counts how the atoms share the space.", "Our own script averages the atoms' charges, and gives any maximum of the density on a bond between two like atoms of a non-metal or metalloid to those atoms.", "Electrons between the atoms, as in an electride, count as an atom's unless the density has a maximum there."], "values": {"mean_charges_e": {"Y": 1.43, "Co": -3.46, "Al": 0.8}, "charges_of_unlike_sites_e": {"Co1": -3.78, "Co2": -3.35, "Al1": 0.78, "Al2": 0.92, "Al3": 0.5, "Al4": 0.9}, "mean_basin_volumes_Å3": {"Y": 15.3, "Co": 26.9, "Al": 11.9}}, "structure": {"cell": {"a": 8.608, "c": 9.221}, "sites": [["Y", "6h", 0.1943, 0.3886, 0.25], ["Co", "2a", 0, 0, 0], ["Co", "6g", 0.5, 0, 0], ["Al", "2b", 0, 0, 0.25], ["Al", "4f", "1/3", "2/3", 0.0164], ["Al", "6h", 0.5599, 0.1198, 0.25], ["Al", "12k", 0.1629, 0.3258, 0.5748]], "relaxed_in": "r²SCAN", "starting_structure": "a guess, made by putting other elements into another crystal's structure, and relaxing or resizing it with learned potentials"}, "ground_state": {"method": "r²SCAN", "program": "our DFT code", "energy_above_hull_meV_per_atom": 0, "magnetic_order": "none"}, "run_times": {"this_property": ["Our DFT code, r²SCAN single point with Bader charges (38 atoms, 6×6×6 k-mesh): 2.5 min on 16 vCPUs (Intel Xeon)."]}}